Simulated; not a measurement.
{"material": "Pnma LaYO₃(001) on C2/m BiSe₂(100)", "family": "junctions of semiconductors and insulators", "design": {"substrate": "BiSe2", "film": "LaYO3", "fit": 1}, "method": "One abrupt interface between two stoichiometric slabs in vacuum, at 0 K, with the film strained to the substrate. Indices are on the axes of each space group's standard setting. Each crystal was relaxed beforehand in r²SCAN+rVV10 in VASP. The learned potential PET-MAD ranked its faces and endings, and with D3 chose the arrangement, and but for magnetic metals and some other magnets set the film's thinning and inner displacements and each slab's far face, which DFT holds as they are. r²SCAN+rVV10 in our DFT code (PAW, 480 eV, dipole correction) relaxed up to 6 Å on each side of the interface, and the same atoms of each slab alone, for up to three pairs of endings. The values are those of the pair with the highest work of separation less the cost of its two cuts, which is the potential's less what the bare slabs gain in DFT. Band edges are those of the unstrained bulk crystals in HSE06, plus any spin–orbit shift, lined up by the atoms' potentials in each slab's middle, and followed to the interface along any field there. The spin–orbit shifts of BiSe₂ are HSE06's own, on that build. They're how far the whole zone's edges move, against the mean potential, when the coupling is turned on. The spin–orbit shifts of LaYO₃ are from r²SCAN in VASP.", "check_against_measurements": {"summary": "The valence offsets were compared with published measurements on 103 pairs, whatever face was measured, and the conduction offsets on 40, many of them derived from measured gaps. They were 0.91 and 0.93 eV off (root mean square). Half of the valence offsets were within 0.38 eV, but 19 missed by over 1 eV, and the worst by 3.9 eV. Sorted afterwards, those with a face that is said to be made neutral by a partly filled plane, or with a warning of a field, did no better than predicting no change, and those with a gap of over 6 eV were about 1.2 eV off. The work and the dipole are unchecked. About a fifth of the library was added after this comparison: most of its magnets, ordered alloys and semimetals, every crystal of over 24 atoms, and those with Pr, Nd or a noble gas.", "properties": {"valence offset": {"bar": "missed, with a mean error in a change of 0.92 eV, against a bar of 0.35 and 1.76 for predicting no change", "least_change_taken_as_resolved": "0.95 eV"}, "conduction offset": {"bar": "missed, with a mean error in a change of 0.70 eV, against a bar of 0.35 and 1.42 for predicting no change", "least_change_taken_as_resolved": "0.95 eV"}}}, "known_limit": "Our DFT code often warns that a k-mesh, which is shifted off Γ, lacks the crystal's symmetry. For 107 bulk crystals with that warning, the HSE06 gaps were within 0.1 eV of VASP's. Its effect on the slabs is untested.", "warnings": ["Nothing tests how far the two crystals would react in time, or whether this interface could be grown. Other faces, endings or oxygen contents can give very different values."], "caution": "Some of these results are doubtful; see the notes after them.", "substrate": {"formula": "BiSe2", "space_group": "C2/m", "lattice_lengths_A": [16.756, 4.162, 12.138], "face": "(100)", "cells_in_the_ending": 1, "outer_planes_before_relaxing": "BiSe, Se at 0.7 Å, Bi at 1.3 Å, Se at 1.7 Å", "on_the_relaxed_bare_face": "each element's outermost atom lies at a depth of 0.0 Å for Se and 1.0 Å for Bi", "hse06_gap_eV": 0.7, "r2scan_rvv10_gap_without_spin_orbit_coupling_eV": 1.05, "spin_orbit_coupling_included": true, "bare_ionisation_energy_eV": 5.89, "bare_electron_affinity_eV": 5.19}, "film": {"formula": "LaYO3", "space_group": "Pnma", "lattice_lengths_A": [6.075, 8.487, 5.868], "face": "(001)", "cells_in_the_ending": 1, "outer_planes_before_relaxing": "O₂, O at 0.4 Å, La₂Y₂ at 1.1 Å, O at 1.9 Å", "on_the_relaxed_bare_face": "each element's outermost atom lies at a depth of 0.0 Å for O, 0.5 Å for La and 0.8 Å for Y", "note": "The lattice lengths are the unstrained crystal's, and the bare levels the strained film's.", "hse06_gap_eV": 6.29, "r2scan_rvv10_gap_without_spin_orbit_coupling_eV": 4.99, "spin_orbit_coupling_included": true, "bare_ionisation_energy_eV": 6.24, "bare_electron_affinity_eV": -0.05}, "fit": "2 cells of LaYO₃(001) on 2 of BiSe₂(100), with [010] along [010], in 101.0 Å² and 236 atoms; the film is strained by −0.1% and −1.9% in the plane and +0.9% along its normal", "values": {"valence_offset_eV": -2.01, "conduction_offset_eV": 3.58, "work_of_separation_J_per_m2": 1.09, "shortest_distance_across_A": 2.14, "interface_dipole_eV": -1.66, "alignment": "straddling (type I), with the lower conduction edge in BiSe₂ and the higher valence edge in BiSe₂"}, "standard_errors": {}, "definitions": {"valence_offset_eV": "The film's valence edge less the substrate's.", "conduction_offset_eV": "The film's conduction edge less the substrate's.", "work_of_separation_J_per_m2": "The energy to part the interface into two relaxed slabs, with the film still strained.", "shortest_distance_across_A": "The shortest distance between an atom of the substrate and one of the film.", "interface_dipole_eV": "How far joining raises the film's levels against the substrate's, from where a common vacuum level puts them."}, "search": ["the learned potential PET-MAD, with D3's dispersion, relaxed 32 placings, and has a work of separation of 1.13 J/m² for this one", "BiSe₂ ends, before relaxing and in one cell of its face, in BiSe, Se at 0.7 Å, Bi at 1.3 Å, Se at 1.7 Å", "LaYO₃ ends, before relaxing and in one cell of its face, in O₂, O at 0.4 Å, La₂Y₂ at 1.1 Å, O at 1.9 Å"], "other_endings": [], "bonding": "shortest distance across 2.14 Å (O–Bi, the film's atom first); contacts within 1.17 times their covalent radii and 0.7 Å of both atoms' shortest: O–Bi 4.0 per nm² at 2.14–2.21 Å, Y–Se 5.9 per nm² at 2.97–3.52 Å, La–Se 5.9 per nm² at 3.11–3.45 Å", "structure": {"cell_A": [[8.324, 0.0, 0.0], [0.0, 12.138, 0.0], [0.0, 0.0, 60.48]], "symbols": "Se Bi Se Bi Se Se Se Se Bi Se Bi Se Se Bi Se Bi Se Se Se Se Bi Se Bi Se Se Bi Se Bi Se Se Se Se Bi Se Bi Se Se Bi Se Bi Se Se Se Se Bi Se Bi Se Se Bi Se Bi Se Se Se Se Bi Se Bi Se Se Bi Se Bi Se Se Se Se Bi Se Bi Se Se Bi Se Bi Se Se Se Se Bi Se Bi Se Se Bi Se Bi Se Se Se Se Bi Se Bi Se O O O La Y Y La O O O O O O La Y Y La O O O O O O La Y Y La O O O O O O La Y Y La O O O O O O La Y Y La O O O O O O La Y Y La O O O O O O La Y Y La O O O O O O La Y Y La O O O O O O La Y Y La O O O O O O La Y Y La O O O O O O La Y Y La O O O O O O La Y Y La O O O O O O La Y Y La O O O O O O La Y Y La O O O", "substrate_atoms": 96, "positions_from_the_learned_potential_A": [[0.02, 0.5, 6.79], [1.55, 4.27, 7.52], [2.45, 6.6, 8.0], [2.11, 12.07, 8.58], [4.18, 9.94, 8.75], [7.75, 4.07, 9.4], [4.18, 1.92, 10.39], [0.01, 8.91, 10.9], [2.1, 6.9, 11.28], [2.04, 11.71, 11.98], [2.08, 2.25, 12.52], [0.0, 5.17, 12.67], [2.08, 8.13, 13.75], [4.16, 11.06, 13.9], [0.0, 1.59, 14.47], [0.0, 6.49, 15.06], [2.08, 4.43, 15.4], [2.08, 11.27, 16.05], [2.08, 9.09, 17.02], [2.08, 3.79, 17.67], [0.0, 1.73, 18.01], [4.16, 6.63, 18.6], [0.0, 9.29, 19.17], [2.08, 0.08, 19.32], [0.0, 3.04, 20.4], [2.08, 5.97, 20.55], [2.08, 8.64, 21.13], [2.08, 1.4, 21.71], [4.16, 11.47, 22.05], [0.0, 6.18, 22.71], [4.16, 4.0, 23.67], [0.0, 10.84, 24.33], [2.08, 8.78, 24.67], [2.08, 1.54, 25.26], [2.08, 4.2, 25.83], [0.0, 7.13, 25.98], [2.08, 10.09, 27.06], [4.16, 0.88, 27.21], [0.0, 3.56, 27.78], [0.01, 8.43, 28.34], [2.08, 6.43, 29.19], [2.08, 1.2, 29.31], [2.11, 11.17, 30.25], [2.1, 6.7, 31.57], [8.31, 4.69, 32.06], [4.17, 9.32, 32.6], [8.27, 11.89, 32.07], [2.1, 2.78, 33.04], [4.18, 0.5, 6.79], [5.72, 4.27, 7.52], [6.61, 6.6, 8.0], [6.27, 12.07, 8.58], [0.02, 9.94, 8.75], [3.59, 4.07, 9.4], [0.01, 1.92, 10.39], [4.17, 8.91, 10.9], [6.26, 6.9, 11.28], [6.21, 11.71, 11.98], [6.24, 2.25, 12.52], [4.16, 5.17, 12.67], [6.24, 8.13, 13.75], [8.32, 11.06, 13.9], [4.16, 1.59, 14.47], [4.16, 6.49, 15.06], [6.24, 4.43, 15.4], [6.24, 11.27, 16.05], [6.24, 9.09, 17.02], [6.24, 3.79, 17.67], [4.16, 1.73, 18.01], [8.32, 6.63, 18.6], [4.16, 9.29, 19.17], [6.24, 0.08, 19.32], [4.16, 3.04, 20.4], [6.24, 5.97, 20.55], [6.24, 8.64, 21.13], [6.24, 1.4, 21.71], [8.32, 11.47, 22.05], [4.16, 6.18, 22.71], [8.32, 4.0, 23.67], [4.16, 10.84, 24.33], [6.24, 8.78, 24.67], [6.24, 1.54, 25.26], [6.24, 4.2, 25.83], [4.16, 7.13, 25.98], [6.24, 10.09, 27.06], [8.32, 0.88, 27.21], [4.17, 3.56, 27.78], [4.15, 8.43, 28.34], [6.25, 6.44, 29.0], [6.24, 1.22, 29.28], [6.27, 11.16, 30.18], [6.25, 6.66, 31.35], [4.2, 4.72, 32.01], [0.03, 9.3, 32.58], [4.3, 11.91, 32.09], [6.27, 2.61, 32.75], [4.07, 3.96, 53.69], [0.19, 3.95, 53.69], [6.29, 2.04, 53.5], [2.13, 4.94, 52.97], [0.0, 1.9, 52.85], [4.25, 1.9, 52.86], [6.29, 4.68, 53.19], [2.13, 7.3, 52.83], [4.82, 5.98, 51.76], [7.76, 5.98, 51.76], [4.52, 2.7, 50.89], [8.06, 2.69, 50.88], [2.13, 4.37, 50.73], [6.28, 7.41, 50.05], [0.03, 4.73, 49.99], [4.24, 4.74, 49.99], [2.12, 2.03, 49.8], [6.3, 5.06, 49.17], [3.66, 6.58, 48.83], [0.64, 6.54, 48.79], [3.65, 3.55, 48.12], [0.63, 3.51, 48.15], [6.29, 2.04, 47.78], [2.14, 5.0, 47.08], [0.05, 1.67, 46.99], [4.21, 1.67, 47.0], [6.29, 4.4, 46.91], [2.13, 7.36, 46.21], [4.75, 5.85, 45.88], [7.77, 5.91, 45.83], [4.76, 2.82, 45.16], [7.78, 2.87, 45.19], [2.13, 4.33, 44.82], [6.29, 7.44, 44.12], [0.05, 4.7, 44.03], [4.21, 4.7, 44.04], [2.14, 1.97, 43.95], [6.29, 5.07, 43.25], [3.66, 6.58, 42.92], [0.64, 6.54, 42.87], [3.65, 3.55, 42.2], [0.63, 3.51, 42.23], [6.29, 2.04, 41.86], [2.14, 5.0, 41.16], [0.05, 1.67, 41.07], [4.21, 1.67, 41.08], [6.29, 4.4, 40.99], [2.13, 7.36, 40.29], [4.75, 5.85, 39.96], [7.77, 5.91, 39.91], [4.84, 2.95, 39.37], [7.78, 2.96, 39.37], [2.13, 4.32, 38.88], [6.3, 7.51, 38.13], [0.06, 4.71, 38.17], [4.2, 4.7, 38.17], [2.09, 1.91, 38.03], [6.29, 5.14, 37.42], [3.73, 6.59, 36.93], [0.53, 6.6, 36.94], [3.8, 3.62, 36.22], [0.65, 3.53, 36.34], [6.31, 2.14, 35.97], [2.14, 4.98, 35.26], [0.1, 1.63, 35.3], [4.17, 1.6, 35.33], [6.21, 4.43, 35.28], [2.12, 7.23, 34.57], [4.46, 5.52, 33.99], [8.08, 5.48, 34.04], [4.07, 10.03, 53.69], [0.19, 10.02, 53.69], [6.29, 8.1, 53.5], [2.13, 11.0, 52.97], [0.0, 7.97, 52.85], [4.25, 7.97, 52.86], [6.29, 10.75, 53.19], [2.13, 1.23, 52.83], [4.82, 12.05, 51.76], [7.76, 12.04, 51.76], [4.52, 8.77, 50.89], [8.06, 8.76, 50.88], [2.13, 10.44, 50.73], [6.28, 1.34, 50.05], [0.03, 10.8, 49.99], [4.24, 10.81, 49.99], [2.12, 8.1, 49.8], [6.3, 11.13, 49.17], [3.66, 0.51, 48.83], [0.64, 0.47, 48.79], [3.65, 9.61, 48.12], [0.63, 9.58, 48.15], [6.29, 8.11, 47.78], [2.14, 11.07, 47.08], [0.05, 7.74, 46.99], [4.21, 7.74, 47.0], [6.29, 10.47, 46.91], [2.13, 1.29, 46.21], [4.75, 11.92, 45.88], [7.77, 11.98, 45.83], [4.76, 8.89, 45.16], [7.78, 8.94, 45.19], [2.13, 10.4, 44.82], [6.29, 1.37, 44.12], [0.05, 10.77, 44.03], [4.21, 10.77, 44.04], [2.14, 8.04, 43.95], [6.29, 11.14, 43.25], [3.66, 0.51, 42.92], [0.64, 0.47, 42.87], [3.65, 9.61, 42.2], [0.63, 9.58, 42.23], [6.29, 8.11, 41.86], [2.14, 11.07, 41.16], [0.05, 7.74, 41.07], [4.21, 7.74, 41.08], [6.29, 10.47, 40.99], [2.13, 1.29, 40.29], [4.75, 11.92, 39.96], [7.77, 11.98, 39.91], [4.75, 8.91, 39.22], [7.79, 8.95, 39.25], [2.12, 10.44, 38.83], [6.3, 1.38, 38.25], [0.04, 10.79, 38.08], [4.2, 10.8, 38.08], [2.14, 8.04, 37.95], [6.28, 10.95, 37.27], [4.08, 0.79, 37.36], [0.17, 0.76, 37.33], [3.62, 9.52, 36.23], [0.58, 9.53, 36.21], [6.28, 8.01, 35.68], [2.1, 10.69, 34.85], [0.06, 7.62, 35.02], [4.17, 7.65, 35.01], [6.31, 10.45, 35.05], [2.14, 0.73, 35.49], [4.61, 11.88, 34.29], [8.02, 11.87, 34.29]], "relaxed_positions_A": [[0.02, 0.5, 6.79], [1.55, 4.27, 7.52], [2.45, 6.6, 8.0], [2.11, 12.07, 8.58], [4.18, 9.94, 8.75], [7.75, 4.07, 9.4], [4.18, 1.92, 10.39], [0.01, 8.91, 10.9], [2.1, 6.9, 11.28], [2.04, 11.71, 11.98], [2.08, 2.25, 12.52], [0.0, 5.17, 12.67], [2.08, 8.13, 13.75], [4.16, 11.06, 13.9], [0.0, 1.59, 14.47], [0.0, 6.49, 15.06], [2.08, 4.43, 15.4], [2.08, 11.27, 16.05], [2.08, 9.09, 17.02], [2.08, 3.79, 17.67], [0.0, 1.73, 18.01], [4.16, 6.63, 18.6], [0.0, 9.29, 19.17], [2.08, 0.08, 19.32], [0.0, 3.04, 20.4], [2.08, 5.97, 20.55], [2.08, 8.64, 21.13], [2.08, 1.4, 21.71], [4.16, 11.47, 22.05], [0.0, 6.18, 22.71], [4.16, 4.0, 23.67], [0.0, 10.84, 24.33], [2.08, 8.78, 24.67], [2.08, 1.54, 25.26], [2.08, 4.2, 25.83], [0.0, 7.13, 25.98], [2.08, 10.09, 27.06], [4.16, 0.88, 27.21], [-0.0, 3.58, 27.76], [0.02, 8.43, 28.36], [2.08, 6.45, 29.19], [2.08, 1.2, 29.28], [2.11, 11.17, 30.24], [2.1, 6.71, 31.57], [8.32, 4.67, 32.04], [4.17, 9.31, 32.58], [8.26, 11.89, 32.07], [2.1, 2.8, 33.02], [4.18, 0.5, 6.79], [5.72, 4.27, 7.52], [6.61, 6.6, 8.0], [6.27, 12.07, 8.58], [0.02, 9.94, 8.75], [3.59, 4.07, 9.4], [0.01, 1.92, 10.39], [4.17, 8.91, 10.9], [6.26, 6.9, 11.28], [6.21, 11.71, 11.98], [6.24, 2.25, 12.52], [4.16, 5.17, 12.67], [6.24, 8.13, 13.75], [8.32, 11.06, 13.9], [4.16, 1.59, 14.47], [4.16, 6.49, 15.06], [6.24, 4.43, 15.4], [6.24, 11.27, 16.05], [6.24, 9.09, 17.02], [6.24, 3.79, 17.67], [4.16, 1.73, 18.01], [8.32, 6.63, 18.6], [4.16, 9.29, 19.17], [6.24, 0.08, 19.32], [4.16, 3.04, 20.4], [6.24, 5.97, 20.55], [6.24, 8.64, 21.13], [6.24, 1.4, 21.71], [8.32, 11.47, 22.05], [4.16, 6.18, 22.71], [8.32, 4.0, 23.67], [4.16, 10.84, 24.33], [6.24, 8.78, 24.67], [6.24, 1.54, 25.26], [6.24, 4.2, 25.83], [4.16, 7.13, 25.98], [6.24, 10.09, 27.06], [8.32, 0.88, 27.21], [4.17, 3.58, 27.76], [4.15, 8.42, 28.37], [6.25, 6.46, 29.0], [6.24, 1.23, 29.24], [6.26, 11.19, 30.16], [6.26, 6.65, 31.36], [4.21, 4.68, 32.02], [0.01, 9.3, 32.57], [4.29, 11.9, 32.08], [6.26, 2.63, 32.73], [4.07, 3.94, 53.69], [0.18, 3.94, 53.69], [6.29, 2.02, 53.5], [2.13, 4.92, 52.98], [0.0, 1.88, 52.85], [4.25, 1.89, 52.86], [6.29, 4.67, 53.19], [2.13, 7.28, 52.83], [4.82, 5.96, 51.77], [7.76, 5.96, 51.76], [4.52, 2.69, 50.89], [8.06, 2.67, 50.88], [2.13, 4.35, 50.73], [6.28, 7.4, 50.06], [0.02, 4.72, 49.99], [4.23, 4.72, 49.99], [2.12, 2.02, 49.8], [6.29, 5.05, 49.17], [3.66, 6.57, 48.83], [0.64, 6.52, 48.79], [3.65, 3.53, 48.12], [0.63, 3.49, 48.15], [6.29, 2.03, 47.78], [2.13, 4.99, 47.08], [0.05, 1.65, 46.99], [4.21, 1.65, 47.0], [6.28, 4.39, 46.91], [2.13, 7.35, 46.21], [4.75, 5.84, 45.88], [7.77, 5.89, 45.83], [4.76, 2.8, 45.16], [7.78, 2.85, 45.19], [2.13, 4.31, 44.82], [6.28, 7.42, 44.12], [0.04, 4.69, 44.04], [4.21, 4.69, 44.04], [2.13, 1.95, 43.95], [6.29, 5.06, 43.25], [3.66, 6.57, 42.92], [0.64, 6.52, 42.87], [3.65, 3.53, 42.2], [0.63, 3.49, 42.23], [6.29, 2.03, 41.86], [2.13, 4.99, 41.16], [0.05, 1.65, 41.08], [4.21, 1.65, 41.08], [6.28, 4.39, 41.0], [2.13, 7.35, 40.29], [4.75, 5.84, 39.96], [7.77, 5.89, 39.92], [4.81, 2.93, 39.35], [7.78, 2.94, 39.36], [2.13, 4.31, 38.86], [6.3, 7.5, 38.11], [0.05, 4.7, 38.17], [4.2, 4.69, 38.17], [2.11, 1.9, 38.05], [6.29, 5.13, 37.42], [3.72, 6.57, 36.92], [0.53, 6.58, 36.93], [3.78, 3.6, 36.24], [0.57, 3.55, 36.29], [6.3, 2.12, 35.96], [2.13, 4.97, 35.27], [0.1, 1.61, 35.31], [4.16, 1.59, 35.32], [6.24, 4.4, 35.28], [2.12, 7.24, 34.55], [4.45, 5.5, 33.98], [8.08, 5.47, 34.01], [4.07, 10.01, 53.69], [0.18, 10.01, 53.69], [6.29, 8.09, 53.5], [2.13, 10.99, 52.98], [0.0, 7.95, 52.85], [4.25, 7.95, 52.86], [6.29, 10.73, 53.19], [2.13, 1.22, 52.83], [4.82, 12.03, 51.77], [7.76, 12.03, 51.76], [4.52, 8.75, 50.89], [8.06, 8.74, 50.88], [2.13, 10.42, 50.73], [6.28, 1.33, 50.06], [0.02, 10.79, 49.99], [4.23, 10.79, 49.99], [2.12, 8.09, 49.8], [6.29, 11.12, 49.17], [3.66, 0.5, 48.83], [0.64, 0.45, 48.79], [3.65, 9.6, 48.12], [0.63, 9.56, 48.15], [6.29, 8.1, 47.78], [2.13, 11.06, 47.08], [0.05, 7.72, 46.99], [4.21, 7.72, 47.0], [6.28, 10.46, 46.91], [2.13, 1.28, 46.21], [4.75, 11.91, 45.88], [7.77, 11.96, 45.83], [4.76, 8.87, 45.16], [7.78, 8.92, 45.19], [2.13, 10.38, 44.82], [6.28, 1.35, 44.12], [0.04, 10.76, 44.04], [4.21, 10.76, 44.04], [2.13, 8.02, 43.95], [6.29, 11.13, 43.25], [3.66, 0.5, 42.92], [0.64, 0.45, 42.87], [3.65, 9.6, 42.2], [0.63, 9.56, 42.23], [6.29, 8.1, 41.86], [2.13, 11.06, 41.16], [0.05, 7.72, 41.08], [4.21, 7.72, 41.08], [6.28, 10.46, 41.0], [2.13, 1.28, 40.29], [4.75, 11.91, 39.96], [7.77, 11.96, 39.92], [4.73, 8.88, 39.21], [7.82, 8.92, 39.23], [2.12, 10.43, 38.81], [6.29, 1.36, 38.26], [0.04, 10.79, 38.07], [4.2, 10.78, 38.08], [2.13, 8.03, 37.98], [6.28, 10.93, 37.28], [4.06, 0.76, 37.35], [0.19, 0.75, 37.33], [3.65, 9.52, 36.21], [0.55, 9.52, 36.19], [6.28, 7.97, 35.67], [2.11, 10.65, 34.83], [0.06, 7.6, 35.02], [4.17, 7.62, 35.02], [6.3, 10.42, 35.06], [2.13, 0.7, 35.45], [4.63, 11.88, 34.25], [7.99, 11.87, 34.26]], "largest_force_eV_per_A": 0.059}, "notes_on_the_results": {"warnings": ["The joined cell has rearranged, moving an atom of Bi in BiSe₂ by 1.2 Å and an atom of O in LaYO₃ by 1.2 Å, and another search could end elsewhere.", "Alone, the slab of BiSe₂ has rearranged, moving an atom of Se by 2.9 Å. Its bare levels are that slab's, and the work is measured against it.", "The comparison with measurements had no search of the whole zone, and took every spin–orbit shift from r²SCAN, so it doesn't test how the edges of BiSe₂ and LaYO₃ are found here."]}, "run_times": ["structure search with the learned potential PET-MAD and D3 (236 atoms): 693 s on 16 vCPUs (AMD EPYC).", "r²SCAN+rVV10 potentials and edges of a bulk crystal in our DFT code, 2 runs (12 to 20 atoms): 8 to 14 s each on 16 vCPUs (AMD EPYC).", "HSE06 band edges of a bulk crystal in our DFT code (12 atoms): 15 s on 16 vCPUs (AMD EPYC).", "HSE06 band edges of a bulk crystal in our DFT code (20 atoms): 29 s on 60 vCPUs (AMD EPYC).", "r²SCAN+rVV10 relaxation of a slab in our DFT code, 3 runs (96 to 236 atoms): 113 to 1,969 s each on 16 vCPUs (Intel Xeon).", "r²SCAN+rVV10 single point of a slab in our DFT code (236 atoms): 502 s on 60 vCPUs (Intel Xeon).", "r²SCAN+rVV10 single point of a slab in our DFT code, 2 runs (96 to 140 atoms): 101 to 375 s each on 16 vCPUs (Intel Xeon).", "HSE06 band edges of BiSe₂, at listed points and over the zone, in our DFT code (12 atoms): 23 s on 16 vCPUs (AMD EPYC).", "HSE06 band edges of BiSe₂ over the zone, without and with spin–orbit coupling, each started from r²SCAN, in our DFT code (12 atoms): 514 s on 16 vCPUs (Intel Xeon).", "HSE06 band edges of LaYO₃, at listed points and over the zone, in our DFT code (20 atoms): 23 s on 16 vCPUs (AMD EPYC)."]}